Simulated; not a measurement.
{"material": "C2/m Al₂O₃(100) on P6₃mc CdBr₂(0001) [4H polytype]", "family": "junctions of semiconductors and insulators", "design": {"substrate": "CdBr2", "film": "Al2O3 C2/m", "fit": 1}, "method": "One abrupt interface between two stoichiometric slabs in vacuum, at 0 K, with the film strained to the substrate. Indices are on the axes of each space group's standard setting. Each crystal was relaxed beforehand in r²SCAN+rVV10 in VASP. The learned potential PET-MAD ranked its faces and endings, and with D3 chose the arrangement, and but for magnetic metals and some other magnets set the film's thinning and inner displacements and each slab's far face, which DFT holds as they are. r²SCAN+rVV10 in our DFT code (PAW, 480 eV, dipole correction) relaxed up to 6 Å on each side of the interface, and the same atoms of each slab alone, for up to three pairs of endings. The values are those of the pair with the highest work of separation less the cost of its two cuts, which is the potential's less what the bare slabs gain in DFT. Band edges are those of the unstrained bulk crystals in HSE06, plus any spin–orbit shift from r²SCAN in VASP, lined up by the atoms' potentials in each slab's middle, and followed to the interface along any field there.", "check_against_measurements": {"summary": "The valence offsets were compared with published measurements on 103 pairs, whatever face was measured, and the conduction offsets on 40, many of them derived from measured gaps. They were 0.91 and 0.93 eV off (root mean square). Half of the valence offsets were within 0.38 eV, but 19 missed by over 1 eV, and the worst by 3.9 eV. Sorted afterwards, those with a face that is said to be made neutral by a partly filled plane, or with a warning of a field, did no better than predicting no change, and those with a gap of over 6 eV were about 1.2 eV off. The work and the dipole are unchecked. About a fifth of the library was added after this comparison: most of its magnets, ordered alloys and semimetals, every crystal of over 24 atoms, and those with Pr, Nd or a noble gas.", "properties": {"valence offset": {"bar": "missed, with a mean error in a change of 0.92 eV, against a bar of 0.35 and 1.76 for predicting no change", "least_change_taken_as_resolved": "0.95 eV"}, "conduction offset": {"bar": "missed, with a mean error in a change of 0.70 eV, against a bar of 0.35 and 1.42 for predicting no change", "least_change_taken_as_resolved": "0.95 eV"}}}, "known_limit": "Our DFT code often warns that a k-mesh, which is shifted off Γ, lacks the crystal's symmetry. For 107 bulk crystals with that warning, the HSE06 gaps were within 0.1 eV of VASP's. Its effect on the slabs is untested.", "warnings": ["Nothing tests how far the two crystals would react in time, or whether this interface could be grown. Other faces, endings or oxygen contents can give very different values."], "substrate": {"formula": "CdBr2", "space_group": "P6_3mc", "lattice_lengths_A": [3.99, 3.99, 12.612], "face": "(0001)", "cells_in_the_ending": 1, "outer_planes_before_relaxing": "Br, Cd at 1.6 Å", "on_the_relaxed_bare_face": "each element's outermost atom lies at a depth of 0.0 Å for Br and 1.6 Å for Cd", "hse06_gap_eV": 3.89, "r2scan_rvv10_gap_without_spin_orbit_coupling_eV": 3.42, "spin_orbit_coupling_included": true, "bare_ionisation_energy_eV": 7.82, "bare_electron_affinity_eV": 3.94}, "film": {"formula": "Al2O3", "space_group": "C2/m", "lattice_lengths_A": [11.754, 2.903, 5.61], "face": "(100)", "cells_in_the_ending": 1, "outer_planes_before_relaxing": "AlO₂, Al at 0.9 Å, O₂ at 2.0 Å", "on_the_relaxed_bare_face": "each element's outermost atom lies at a depth of 0.0 Å for O and 0.3 Å for Al", "note": "The lattice lengths are the unstrained crystal's, and the bare levels the strained film's.", "hse06_gap_eV": 6.64, "r2scan_rvv10_gap_without_spin_orbit_coupling_eV": 5.57, "spin_orbit_coupling_included": false, "bare_ionisation_energy_eV": 7.96, "bare_electron_affinity_eV": 1.32}, "fit": "5 cells of Al₂O₃(100) on 6 of CdBr₂(0001), with [02-1] along [11-20], in 82.7 Å² and 272 atoms; the film is strained by +3.4% and −1.8% in the plane and −0.8% along its normal", "values": {"valence_offset_eV": -0.12, "conduction_offset_eV": 2.63, "work_of_separation_J_per_m2": 0.24, "shortest_distance_across_A": 3.22, "interface_dipole_eV": 0.02, "alignment": "between types I and II, as the two valence edges are nearly level"}, "standard_errors": {}, "definitions": {"valence_offset_eV": "The film's valence edge less the substrate's.", "conduction_offset_eV": "The film's conduction edge less the substrate's.", "work_of_separation_J_per_m2": "The energy to part the interface into two relaxed slabs, with the film still strained.", "shortest_distance_across_A": "The shortest distance between an atom of the substrate and one of the film.", "interface_dipole_eV": "How far joining raises the film's levels against the substrate's, from where a common vacuum level puts them."}, "search": ["the learned potential PET-MAD, with D3's dispersion, relaxed 32 placings, and has a work of separation of 0.22 J/m² for this one", "CdBr₂ ends, before relaxing and in one cell of its face, in Br, Cd at 1.6 Å", "Al₂O₃ ends, before relaxing and in one cell of its face, in AlO₂, Al at 0.9 Å, O₂ at 2.0 Å", "this CdBr₂ is the 4H polytype, with four planes of anions to a repeat"], "other_endings": [], "bonding": "shortest distance across 3.22 Å (O–Br, the film's atom first); contacts within 1.17 times their covalent radii and 0.7 Å of both atoms' shortest: none", "structure": {"cell_A": [[-7.98, 0.0, 0.0], [1.995, -10.366, 0.0], [0.0, 0.0, 60.48]], "symbols": "Br Cd Br Br Cd Br Br Cd Br Br Cd Br Br Cd Br Br Cd Br Br Cd Br Br Cd Br Br Cd Br Br Cd Br Br Cd Br Br Cd Br Br Cd Br Br Cd Br Br Cd Br Br Cd Br Br Cd Br Br Cd Br Br Cd Br Br Cd Br Br Cd Br Br Cd Br Br Cd Br Br Cd Br O O Al Al O O Al Al O O O O Al Al O O Al Al O O O O Al Al O O Al Al O O O O Al Al O O Al Al O O O O Al Al O O Al Al O O O O Al Al O O Al Al O O O O Al Al O O Al Al O O O O Al Al O O Al Al O O O O Al Al O O Al Al O O O O Al Al O O Al Al O O O O Al Al O O Al Al O O O O Al Al O O Al Al O O O O Al Al O O Al Al O O O O Al Al O O Al Al O O O O Al Al O O Al Al O O O O Al Al O O Al Al O O O O Al Al O O Al Al O O O O Al Al O O Al Al O O O O Al Al O O Al Al O O O O Al Al O O Al Al O O", "substrate_atoms": 72, "positions_from_the_learned_potential_A": [[-3.99, -4.61, 7.27], [-1.99, -5.76, 8.83], [-3.99, -6.91, 10.39], [-2.0, -5.76, 13.53], [-3.99, -4.61, 15.1], [-3.99, -6.91, 16.67], [-3.99, -4.61, 19.84], [-2.0, -5.76, 21.41], [-3.99, -6.91, 22.98], [-1.97, -5.77, 26.11], [-3.98, -4.61, 27.65], [-3.96, -6.93, 29.2], [-5.98, -1.16, 7.27], [-3.99, -2.31, 8.83], [-5.98, -3.46, 10.39], [-3.99, -2.3, 13.53], [-5.98, -1.15, 15.1], [-5.98, -3.46, 16.67], [-5.98, -1.15, 19.84], [-3.99, -2.3, 21.41], [-5.98, -3.46, 22.98], [-3.97, -2.31, 26.12], [-5.98, -1.18, 27.7], [-5.96, -3.48, 29.23], [0.0, -4.61, 7.27], [-5.98, -5.76, 8.83], [0.0, -6.91, 10.39], [-5.98, -5.76, 13.53], [0.0, -4.61, 15.1], [0.0, -6.91, 16.67], [0.0, -4.61, 19.84], [-5.98, -5.76, 21.41], [0.0, -6.91, 22.98], [-5.96, -5.78, 26.1], [0.04, -4.62, 27.65], [0.03, -6.93, 29.2], [-1.99, -1.16, 7.27], [0.0, -2.31, 8.83], [-2.0, -3.46, 10.39], [0.0, -2.3, 13.53], [-2.0, -1.15, 15.1], [-2.0, -3.46, 16.67], [-2.0, -1.15, 19.84], [0.0, -2.3, 21.41], [-2.0, -3.46, 22.98], [0.02, -2.32, 26.11], [-1.96, -1.16, 27.68], [-1.97, -3.46, 29.23], [-1.99, -8.07, 7.27], [0.0, -9.22, 8.83], [-3.99, -0.0, 10.39], [0.0, -9.21, 13.53], [-2.0, -8.06, 15.1], [-3.99, 0.0, 16.67], [-2.0, -8.06, 19.84], [0.0, -9.21, 21.41], [-3.99, 0.0, 22.98], [0.01, -9.24, 26.12], [-1.97, -8.08, 27.67], [-3.97, -0.04, 29.25], [-5.98, -8.07, 7.27], [-3.99, -9.22, 8.83], [0.0, -0.0, 10.39], [-3.99, -9.21, 13.53], [-5.98, -8.06, 15.1], [0.0, 0.0, 16.67], [-5.98, -8.06, 19.84], [-3.99, -9.21, 21.41], [0.0, 0.0, 22.98], [-3.96, -9.25, 26.12], [-5.96, -8.09, 27.66], [-7.96, -0.02, 29.25], [-3.91, -0.27, 53.21], [-6.16, -2.64, 53.19], [-0.05, -2.49, 52.95], [-5.03, -1.45, 52.42], [-6.02, -0.4, 51.39], [-0.08, -2.5, 51.13], [-7.03, -3.51, 50.16], [-6.08, -0.48, 49.52], [-5.93, -2.36, 49.42], [-4.14, -0.52, 49.32], [-5.98, -0.36, 47.58], [-2.17, -0.58, 47.45], [-4.03, -0.39, 47.4], [-7.06, -1.5, 46.68], [-6.02, -2.5, 45.69], [-4.11, -0.48, 45.55], [-3.07, -9.77, 44.56], [-6.1, -2.59, 43.84], [0.02, -2.4, 43.79], [-4.15, -2.61, 43.66], [-5.99, -2.45, 41.92], [-4.18, -0.6, 41.8], [-6.04, -0.41, 41.75], [-7.07, -3.59, 41.03], [-0.05, -2.51, 40.03], [-6.12, -0.5, 39.9], [-5.08, -1.5, 38.91], [-2.13, -8.82, 38.18], [-3.98, -0.34, 38.13], [-6.17, -2.63, 38.01], [-0.03, -2.47, 36.27], [-4.21, -2.71, 36.17], [-6.06, -2.51, 36.07], [-3.11, -9.85, 35.42], [-4.08, -0.49, 34.43], [-6.12, -2.59, 34.19], [-5.12, -3.62, 33.17], [-4.11, -0.5, 32.6], [-3.99, -2.44, 32.39], [-2.24, -0.66, 32.36], [-3.91, -8.56, 53.21], [-0.18, -0.56, 53.19], [-2.05, -0.42, 52.95], [-5.03, -9.74, 52.42], [-6.02, -8.7, 51.39], [-2.07, -0.43, 51.13], [-1.05, -1.44, 50.16], [-6.08, -8.77, 49.52], [0.05, -0.28, 49.42], [-4.14, -8.81, 49.32], [-5.98, -8.66, 47.58], [-2.17, -8.87, 47.45], [-4.03, -8.69, 47.4], [0.92, -9.79, 46.68], [-0.03, -0.42, 45.69], [-4.11, -8.78, 45.55], [-5.07, -7.7, 44.56], [-0.12, -0.51, 43.84], [-1.97, -0.33, 43.79], [-6.15, -0.54, 43.66], [-0.01, -0.38, 41.92], [-4.18, -8.89, 41.8], [-6.04, -8.7, 41.75], [-1.09, -1.52, 41.03], [-2.04, -0.44, 40.03], [-6.12, -8.79, 39.9], [-5.08, -9.79, 38.91], [-4.12, -6.75, 38.18], [-3.98, -8.64, 38.13], [-0.18, -0.56, 38.01], [-2.02, -0.4, 36.27], [-6.21, -0.64, 36.17], [-0.08, -0.44, 36.07], [-5.1, -7.78, 35.44], [-4.09, -8.79, 34.45], [-0.14, -0.52, 34.19], [-7.11, -1.55, 33.17], [-4.11, -8.8, 32.64], [-5.98, -0.36, 32.39], [-2.24, -8.94, 32.38], [-1.92, -2.34, 53.21], [-4.17, -4.71, 53.19], [-6.04, -4.57, 52.95], [-3.04, -3.52, 52.42], [-4.02, -2.48, 51.39], [-6.06, -4.58, 51.13], [-5.04, -5.58, 50.16], [-4.09, -2.55, 49.52], [-3.94, -4.43, 49.42], [-2.14, -2.59, 49.32], [-3.98, -2.44, 47.58], [-0.18, -2.65, 47.45], [-2.03, -2.47, 47.4], [-5.06, -3.57, 46.68], [-4.02, -4.57, 45.69], [-2.12, -2.56, 45.55], [-3.07, -1.48, 44.56], [-4.11, -4.66, 43.84], [-5.96, -4.47, 43.79], [-2.16, -4.69, 43.66], [-4.0, -4.53, 41.92], [-2.19, -2.67, 41.8], [-4.04, -2.48, 41.75], [-5.08, -5.66, 41.03], [-6.03, -4.59, 40.03], [-4.13, -2.57, 39.9], [-3.09, -3.57, 38.91], [-2.13, -0.53, 38.18], [-1.99, -2.42, 38.13], [-4.17, -4.7, 38.01], [-6.01, -4.54, 36.28], [-2.22, -4.78, 36.17], [-4.07, -4.58, 36.07], [-3.11, -1.55, 35.41], [-2.08, -2.56, 34.44], [-4.13, -4.66, 34.2], [-3.12, -5.69, 33.19], [-2.11, -2.58, 32.62], [-1.99, -4.52, 32.42], [-0.24, -2.74, 32.37], [0.08, -4.41, 53.21], [-2.17, -6.78, 53.19], [-4.04, -6.64, 52.95], [-1.04, -5.6, 52.42], [-2.03, -4.55, 51.39], [-4.07, -6.65, 51.13], [-3.04, -7.66, 50.16], [-2.09, -4.63, 49.52], [-1.94, -6.5, 49.42], [-0.15, -4.67, 49.32], [-1.99, -4.51, 47.58], [-6.16, -4.73, 47.45], [-0.04, -4.54, 47.4], [-3.07, -5.65, 46.68], [-2.03, -6.64, 45.69], [-0.12, -4.63, 45.55], [-1.08, -3.55, 44.56], [-2.11, -6.73, 43.84], [-3.97, -6.55, 43.79], [-0.16, -6.76, 43.66], [-2.0, -6.6, 41.92], [-0.19, -4.74, 41.8], [-2.05, -4.56, 41.75], [-3.08, -7.74, 41.03], [-4.04, -6.66, 40.03], [-2.13, -4.65, 39.9], [-1.09, -5.64, 38.91], [-0.13, -2.6, 38.18], [0.01, -4.49, 38.13], [-2.18, -6.78, 38.01], [-4.01, -6.62, 36.28], [-0.23, -6.86, 36.18], [-2.07, -6.66, 36.08], [-1.12, -3.62, 35.43], [-0.09, -4.63, 34.46], [-2.14, -6.74, 34.21], [-1.13, -7.77, 33.19], [-0.12, -4.66, 32.65], [0.0, -6.58, 32.44], [-6.23, -4.81, 32.39], [-5.91, -6.49, 53.21], [-0.18, -8.86, 53.19], [-2.05, -8.71, 52.95], [0.95, -7.67, 52.42], [-0.03, -6.62, 51.39], [-2.07, -8.72, 51.13], [-1.05, -9.73, 50.16], [-0.1, -6.7, 49.52], [0.05, -8.58, 49.42], [-6.13, -6.74, 49.32], [0.01, -6.58, 47.58], [-4.17, -6.8, 47.45], [-6.02, -6.61, 47.4], [-1.07, -7.72, 46.68], [-0.03, -8.71, 45.69], [-6.11, -6.7, 45.55], [0.92, -5.63, 44.56], [-0.12, -8.81, 43.84], [-1.97, -8.62, 43.79], [-6.15, -8.83, 43.66], [-0.01, -8.67, 41.92], [-6.18, -6.82, 41.8], [-0.05, -6.63, 41.75], [-1.09, -9.81, 41.03], [-2.04, -8.73, 40.03], [-0.14, -6.72, 39.9], [0.9, -7.72, 38.91], [-6.12, -4.68, 38.18], [-5.98, -6.56, 38.13], [-0.18, -8.85, 38.01], [-2.02, -8.7, 36.27], [-6.21, -8.93, 36.17], [-0.08, -8.74, 36.07], [0.88, -5.7, 35.44], [-6.08, -6.71, 34.47], [-0.14, -8.82, 34.2], [0.87, -9.84, 33.17], [-6.11, -6.73, 32.65], [-5.98, -8.65, 32.4], [-4.24, -6.87, 32.41]], "relaxed_positions_A": [[-3.99, -4.61, 7.27], [-1.99, -5.76, 8.83], [-3.99, -6.91, 10.39], [-2.0, -5.76, 13.53], [-3.99, -4.61, 15.1], [-3.99, -6.91, 16.67], [-3.99, -4.61, 19.84], [-2.0, -5.76, 21.41], [-3.99, -6.91, 22.98], [-1.97, -5.76, 26.11], [-3.98, -4.61, 27.66], [-3.96, -6.93, 29.2], [-5.98, -1.16, 7.27], [-3.99, -2.31, 8.83], [-5.98, -3.46, 10.39], [-3.99, -2.3, 13.53], [-5.98, -1.15, 15.1], [-5.98, -3.46, 16.67], [-5.98, -1.15, 19.84], [-3.99, -2.3, 21.41], [-5.98, -3.46, 22.98], [-3.97, -2.31, 26.12], [-5.98, -1.18, 27.71], [-5.97, -3.48, 29.24], [0.0, -4.61, 7.27], [-5.98, -5.76, 8.83], [0.0, -6.91, 10.39], [-5.98, -5.76, 13.53], [0.0, -4.61, 15.1], [0.0, -6.91, 16.67], [0.0, -4.61, 19.84], [-5.98, -5.76, 21.41], [0.0, -6.91, 22.98], [-5.96, -5.78, 26.1], [0.03, -4.62, 27.66], [0.03, -6.93, 29.21], [-1.99, -1.16, 7.27], [0.0, -2.31, 8.83], [-2.0, -3.46, 10.39], [0.0, -2.3, 13.53], [-2.0, -1.15, 15.1], [-2.0, -3.46, 16.67], [-2.0, -1.15, 19.84], [0.0, -2.3, 21.41], [-2.0, -3.46, 22.98], [0.02, -2.32, 26.11], [-1.97, -1.17, 27.69], [-1.98, -3.46, 29.24], [-1.99, -8.07, 7.27], [0.0, -9.22, 8.83], [-3.99, -0.0, 10.39], [0.0, -9.21, 13.53], [-2.0, -8.06, 15.1], [-3.99, 0.0, 16.67], [-2.0, -8.06, 19.84], [0.0, -9.21, 21.41], [-3.99, 0.0, 22.98], [0.01, -9.24, 26.11], [-1.97, -8.08, 27.66], [-3.97, -0.03, 29.25], [-5.98, -8.07, 7.27], [-3.99, -9.22, 8.83], [0.0, -0.0, 10.39], [-3.99, -9.21, 13.53], [-5.98, -8.06, 15.1], [0.0, 0.0, 16.67], [-5.98, -8.06, 19.84], [-3.99, -9.21, 21.41], [0.0, 0.0, 22.98], [-3.97, -9.25, 26.11], [-5.96, -8.09, 27.66], [-7.97, -0.02, 29.26], [-3.92, -0.27, 53.22], [-6.16, -2.64, 53.19], [-0.06, -2.49, 52.95], [-5.03, -1.45, 52.42], [-6.02, -0.4, 51.4], [-0.08, -2.5, 51.14], [-7.04, -3.51, 50.16], [-6.08, -0.48, 49.52], [-5.93, -2.36, 49.42], [-4.14, -0.52, 49.32], [-5.98, -0.36, 47.58], [-2.17, -0.58, 47.46], [-4.03, -0.4, 47.41], [-7.06, -1.5, 46.69], [-6.02, -2.5, 45.69], [-4.11, -0.49, 45.56], [-3.07, -9.77, 44.57], [-6.11, -2.59, 43.84], [0.02, -2.4, 43.79], [-4.16, -2.61, 43.67], [-5.99, -2.45, 41.93], [-4.19, -0.6, 41.8], [-6.04, -0.41, 41.75], [-7.08, -3.59, 41.03], [-0.05, -2.51, 40.04], [-6.13, -0.5, 39.9], [-5.09, -1.5, 38.91], [-2.13, -8.83, 38.19], [-3.99, -0.35, 38.14], [-6.17, -2.63, 38.01], [-0.03, -2.47, 36.27], [-4.22, -2.71, 36.16], [-6.06, -2.52, 36.07], [-3.11, -9.85, 35.43], [-4.08, -0.49, 34.44], [-6.12, -2.59, 34.19], [-5.11, -3.62, 33.17], [-4.11, -0.5, 32.62], [-3.98, -2.44, 32.39], [-2.24, -0.65, 32.37], [-3.92, -8.56, 53.22], [-0.18, -0.57, 53.19], [-2.05, -0.42, 52.95], [-5.03, -9.75, 52.42], [-6.02, -8.7, 51.4], [-2.08, -0.43, 51.14], [-1.05, -1.44, 50.16], [-6.08, -8.77, 49.52], [0.05, -0.28, 49.42], [-4.14, -8.82, 49.32], [-5.98, -8.66, 47.58], [-2.17, -8.87, 47.46], [-4.03, -8.69, 47.41], [0.92, -9.79, 46.69], [-0.04, -0.42, 45.69], [-4.11, -8.78, 45.56], [-5.07, -7.7, 44.57], [-0.12, -0.52, 43.84], [-1.97, -0.33, 43.79], [-6.15, -0.54, 43.67], [-0.01, -0.38, 41.93], [-4.19, -8.89, 41.8], [-6.04, -8.7, 41.75], [-1.09, -1.52, 41.03], [-2.05, -0.44, 40.04], [-6.13, -8.8, 39.9], [-5.09, -9.79, 38.91], [-4.13, -6.75, 38.19], [-3.99, -8.64, 38.14], [-0.18, -0.56, 38.01], [-2.02, -0.4, 36.26], [-6.21, -0.64, 36.16], [-0.08, -0.45, 36.07], [-5.11, -7.78, 35.44], [-4.09, -8.79, 34.45], [-0.14, -0.52, 34.19], [-7.11, -1.55, 33.17], [-4.11, -8.8, 32.64], [-5.98, -0.36, 32.39], [-2.24, -8.94, 32.38], [-1.92, -2.34, 53.22], [-4.17, -4.71, 53.19], [-6.04, -4.57, 52.95], [-3.04, -3.53, 52.42], [-4.02, -2.48, 51.4], [-6.07, -4.58, 51.14], [-5.04, -5.59, 50.16], [-4.09, -2.55, 49.52], [-3.94, -4.43, 49.42], [-2.14, -2.6, 49.32], [-3.98, -2.44, 47.58], [-0.18, -2.65, 47.46], [-2.03, -2.47, 47.41], [-5.07, -3.57, 46.69], [-4.03, -4.57, 45.69], [-2.12, -2.56, 45.56], [-3.07, -1.48, 44.57], [-4.11, -4.66, 43.84], [-5.96, -4.47, 43.79], [-2.16, -4.69, 43.67], [-4.0, -4.53, 41.93], [-2.19, -2.67, 41.8], [-4.04, -2.49, 41.75], [-5.08, -5.66, 41.03], [-6.04, -4.59, 40.04], [-4.13, -2.58, 39.9], [-3.09, -3.57, 38.91], [-2.13, -0.53, 38.19], [-1.99, -2.42, 38.14], [-4.17, -4.7, 38.01], [-6.01, -4.54, 36.27], [-2.22, -4.78, 36.17], [-4.07, -4.59, 36.08], [-3.11, -1.56, 35.42], [-2.09, -2.56, 34.44], [-4.13, -4.66, 34.2], [-3.12, -5.69, 33.2], [-2.11, -2.58, 32.62], [-1.99, -4.52, 32.42], [-0.24, -2.73, 32.37], [0.07, -4.41, 53.22], [-2.17, -6.79, 53.19], [-4.05, -6.64, 52.95], [-1.04, -5.6, 52.42], [-2.03, -4.55, 51.4], [-4.07, -6.65, 51.14], [-3.05, -7.66, 50.16], [-2.09, -4.63, 49.52], [-1.94, -6.5, 49.42], [-0.15, -4.67, 49.32], [-1.99, -4.51, 47.58], [-6.16, -4.73, 47.46], [-0.04, -4.54, 47.41], [-3.07, -5.65, 46.69], [-2.03, -6.64, 45.69], [-0.12, -4.63, 45.56], [-1.08, -3.55, 44.57], [-2.12, -6.74, 43.84], [-3.97, -6.55, 43.79], [-0.17, -6.76, 43.67], [-2.0, -6.6, 41.93], [-0.2, -4.74, 41.8], [-2.05, -4.56, 41.75], [-3.09, -7.74, 41.03], [-4.04, -6.66, 40.04], [-2.14, -4.65, 39.9], [-1.1, -5.64, 38.91], [-0.14, -2.61, 38.19], [0.0, -4.49, 38.14], [-2.18, -6.78, 38.01], [-4.01, -6.62, 36.27], [-0.23, -6.86, 36.17], [-2.07, -6.66, 36.08], [-1.12, -3.63, 35.43], [-0.09, -4.63, 34.46], [-2.14, -6.74, 34.21], [-1.13, -7.77, 33.19], [-0.12, -4.66, 32.65], [0.0, -6.58, 32.44], [-6.23, -4.81, 32.39], [-5.91, -6.49, 53.22], [-0.18, -8.86, 53.19], [-2.05, -8.71, 52.95], [0.95, -7.67, 52.42], [-0.03, -6.62, 51.4], [-2.08, -8.72, 51.14], [-1.05, -9.73, 50.16], [-0.1, -6.7, 49.52], [0.05, -8.58, 49.42], [-6.13, -6.74, 49.32], [0.01, -6.58, 47.58], [-4.17, -6.8, 47.46], [-6.02, -6.61, 47.41], [-1.08, -7.72, 46.69], [-0.04, -8.72, 45.69], [-6.11, -6.71, 45.56], [0.92, -5.63, 44.57], [-0.12, -8.81, 43.84], [-1.97, -8.62, 43.79], [-6.15, -8.83, 43.67], [-0.01, -8.67, 41.93], [-6.18, -6.82, 41.8], [-0.05, -6.63, 41.75], [-1.09, -9.81, 41.03], [-2.05, -8.73, 40.04], [-0.14, -6.72, 39.9], [0.9, -7.72, 38.91], [-6.12, -4.68, 38.19], [-5.98, -6.56, 38.14], [-0.18, -8.85, 38.01], [-2.02, -8.7, 36.27], [-6.21, -8.94, 36.17], [-0.08, -8.74, 36.08], [0.88, -5.7, 35.44], [-6.08, -6.71, 34.47], [-0.14, -8.82, 34.2], [0.87, -9.84, 33.17], [-6.1, -6.73, 32.66], [-5.98, -8.65, 32.4], [-4.24, -6.87, 32.41]], "largest_force_eV_per_A": 0.042}, "run_times": ["structure search with the learned potential PET-MAD and D3 (272 atoms): 577 s on 16 vCPUs (AMD EPYC).", "r²SCAN+rVV10 potentials and edges of a bulk crystal in our DFT code, 2 runs (6 to 10 atoms): 5 s each on 16 vCPUs (AMD EPYC, Intel Xeon).", "HSE06 band edges of a bulk crystal in our DFT code, 2 runs (6 to 10 atoms): 9 to 27 s each on 16 vCPUs (AMD EPYC, Intel Xeon).", "r²SCAN+rVV10 relaxation of a slab in our DFT code, 3 runs (72 to 272 atoms): 37 to 315 s each on 16 vCPUs (AMD EPYC, Intel Xeon).", "r²SCAN+rVV10 single point of a slab in our DFT code, 3 runs (72 to 272 atoms): 91 to 530 s each on 16 vCPUs (Intel Xeon)."]}